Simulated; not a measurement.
{"property": "local vibrational modes of a defect", "host": "bixbyite In₂O₃", "formula": "In2O3", "defect": "Si on a site of In", "symbol": "Si_In", "charge": "+1", "space_group_of_the_host": "Ia-3", "series": ["Local modes of an atom on a site of In in bixbyite In₂O₃", "Local modes of Si_In in bixbyite In₂O₃, by charge", "Local modes of Si_In(+1) across hosts"], "method": "Every value is calculated by DFT, and not measured, in the plane-wave PAW program VASP 6.6.1, and is in the meta-GGA r²SCAN unless it's under another method's name. The cell has 80 sites, on the lattice of r²SCAN in our DFT code, with one mean-value k-point, a cutoff of 500 eV and the PAW files In_d, O_GW_new and Si. Its charge has a uniform background, and its forces no correction for that. Each run began with a rough one in PBEsol, from neutral atoms, whose mismatch in charge can set off a BRMIX warning there. The form and spin that it starts from were the lowest at this charge in HSE06, in a search of many sites, shapes and spins in our DFT code, on an earlier build, in which this charge is stable for some Fermi levels. That leaves out states whose carrier spreads into the host's bands. Such a search misses a lower form in about 4% of cases. r²SCAN relaxed that start, and moved the light atom (Si#1) by ±0.02 Å along three axes. The other force constants began as the perfect supercell's in r²SCAN, with guessed springs for new bonds. Those that a local mode needs were then calculated, by further moves along it, until at least 95% of it lay along calculated moves. That analysis is by our own code. To compare methods, the screened hybrid HSE06 and the GGAs PBEsol and RPBE were each set to relax the defect in that cell, and to move it there along the highest of those modes, up to three (only the highest of a degenerate set), allowing for a small change in their shape. All keep that one lattice. Each method's own would change its values. There is no dispersion term, spin–orbit coupling, temperature or zero-point expansion of the lattice.", "lab_check": "For modes of heavier atoms, r²SCAN passed a check against 45 measured lines in semiconductors, with none in an oxide. It found no mode for one. Its harmonic values of the rest were 2.0% off on average and 9% at worst, and its changes between defects in one host were 8% off, with the right sign in 269 of the 270 that were over 3%. HSE06 was about 2% off, and PBEsol and RPBE 3 to 4% too low. Over both H and heavier atoms, 45 isotope shifts were 4.6% off. Most of the measured lines were read in abstracts, reviews and tables, and no mode in a gap of the host's bands was among them.", "known_error": "In 95 defects in oxides, nitrides and other crystals with wide gaps, a cell of about twice this size changed local modes by 0.5% on average and 2.6% at most, but for one that relaxed otherwise. A 2×2×2 k-mesh changed those of about 120 defects by 0.2% on average and 3% at most. Harder PAW files at 950 eV changed 115 defects' modes by 0.5% on average and 7% at most. Moving every atom changed three defects' by at most 0.2%. A mode near a band's edge can count as local in one cell and not in another, and one can be missed if it's weakly localised, above all in a gap, or if it lies mostly on a displaced neighbour. Under 1,000 cm⁻¹ HSE06's values, which come from its forces, are now and then rough. ", "definitions": "A local mode here lies outside the perfect crystal's phonon bands (over 1% above their top, or in a gap and 2.5% clear of them), and has at least 30% of its kinetic energy on the light atoms and their neighbours. The defect's other atoms may have modes of their own, which are given apart, and only where they were calculated and lie over 2% above the bands. The point group is that of the atoms within about 3 Å of the defect, to 0.05 Å. Modes that it makes degenerate are given as one, at their mean, since the cell's shape and its k-points can split them, and can lower the point group too. Wavenumbers are harmonic unless they're called anharmonic, and are for each element's commonest isotope. Whether a mode shows in infrared absorption or Raman scattering isn't calculated. A light atom's force constants and own wavenumbers are with every other atom held, along its three principal axes, and aren't lines of a spectrum. Its quartiles are those of the wavenumbers among which its kinetic energy along that axis is shared once all atoms move. Inside the host's bands these are rough, since they rest mostly on the perfect crystal's force constants, and are no sharp lines. A small v is a vacancy.", "notes": ["The perfect host's force constants were calculated with the PAW file In_d_GW in place of In_d.", "It may have further local modes, whose calculation didn't settle."], "structure_in_r²SCAN": {"shape": "One Si lies on a 6-fold site of In, with 6 O at 1.86 Å.", "point_group": "S6", "atoms_Å": {"Si#1": "0.000 0.000 0.000", "O#2": "-0.722 -1.217 1.211", "O#3": "1.217 -1.211 -0.720", "O#4": "-1.217 1.212 0.719", "O#5": "1.211 0.722 1.218", "O#6": "0.721 1.217 -1.212", "O#7": "-1.211 -0.721 -1.218", "In#8": "-2.485 -2.135 0.036", "In#9": "-0.037 -2.484 -2.135", "In#10": "2.484 2.135 -0.037", "In#11": "0.036 2.484 2.134"}, "largest_force_left_eV/Å": 0.007}, "electrons_in_r²SCAN": {"net_spin_μB": 0, "least_gap_within_one_spin_at_the_k_point_eV": 2.51, "energies_of_other_net_spins_above_it_unrelaxed_eV": {"2 μB": 2.49}}, "top_of_the_host's_phonon_bands_in_r²SCAN": "628 cm⁻¹, from the force constants of a perfect cell of 160 sites. Those lack the long-range field of the longest longitudinal optical waves, which may lie higher, or in a gap. Without that field a gap among the optical bands can also close, and a mode in it then isn't listed.", "local_modes": [{"r²SCAN_wavenumber_cm⁻¹": 666, "degeneracy": 1, "lies": "6% above the host's phonon bands", "motion": "It's mostly a motion of other atoms, with under a tenth of its kinetic energy on Si#1.", "shares_of_its_kinetic_energy": {"O#2": 0.16, "O#6": 0.16, "O#3": 0.16, "O#4": 0.16, "O#5": 0.16, "O#7": 0.16}, "moves_for_a_longest_of_1": {"O#2": "0.00 -0.67 0.74", "O#3": "0.67 -0.74 0.00", "O#4": "-0.66 0.73 0.01", "O#5": "0.73 0.02 0.66", "O#6": "0.00 0.67 -0.74", "O#7": "-0.73 -0.02 -0.66"}, "changes_of_bonds_with_those_moves": {"Si#1–O#3": 0.92, "Si#1–O#4": 0.91, "Si#1–O#2": 0.92, "Si#1–O#5": 0.91, "Si#1–O#6": 0.92, "Si#1–O#7": 0.91}, "by_method_cm⁻¹": {"r²SCAN": 666, "HSE06": 667, "PBEsol": 642, "RPBE": 661}, "methods'_range_as_%_of_their_mean": 3.7}, {"r²SCAN_wavenumber_cm⁻¹": 271, "degeneracy": 1, "lies": "in the gap between the host's phonon bands, from 259 to 290 cm⁻¹, but so near them that the longest longitudinal optical waves, which the cell lacks, may reach it", "shares_of_its_kinetic_energy": {"Si#1": 0.11, "In#9": 0.07, "In#11": 0.07, "In#8": 0.05, "In#10": 0.05, "O#3": 0.04, "O#6": 0.04, "O#4": 0.04, "O#2": 0.04, "O#7": 0.03, "O#5": 0.02}, "moves_for_a_longest_of_1": {"Si#1": "0.39 -0.71 0.58", "O#2": "0.23 -0.66 0.26", "O#3": "0.08 -0.59 0.52", "O#4": "0.06 -0.64 0.43", "O#5": "0.12 -0.44 0.35", "O#6": "0.12 -0.76 0.21", "O#7": "0.08 -0.63 0.32", "In#8": "-0.12 0.24 0.19", "In#9": "0.22 0.28 -0.16", "In#10": "-0.12 0.24 0.18", "In#11": "0.21 0.28 -0.15"}, "changes_of_bonds_with_those_moves": {"Si#1–O#3": -0.26, "Si#1–O#4": 0.2, "Si#1–O#2": -0.19, "Si#1–O#5": -0.22, "Si#1–O#6": 0.12, "Si#1–O#7": 0.34}, "isotopes_in_r²SCAN": [{"change": "³⁰Si in place of ²⁸Si at Si#1", "wavenumber_cm⁻¹": 270, "shift_cm⁻¹": -1.0}], "by_method_cm⁻¹": {"r²SCAN": 271, "HSE06": 268, "PBEsol": 261, "RPBE": 271}, "methods'_range_as_%_of_their_mean": 3.8}, {"r²SCAN_wavenumber_cm⁻¹": 269, "degeneracy": 2, "split_in_this_cell_into_cm⁻¹": [270, 269], "lies": "in the gap between the host's phonon bands, from 259 to 290 cm⁻¹, but so near them that the longest longitudinal optical waves, which the cell lacks, may reach it", "motion": "It's mostly a motion of other atoms, with under a tenth of its kinetic energy on Si#1.", "shares_of_its_kinetic_energy": {"O#2": 0.09, "O#5": 0.08, "O#4": 0.07, "O#3": 0.07, "O#7": 0.07, "O#6": 0.07, "Si#1": 0.06, "In#10": 0.04, "In#8": 0.04, "In#9": 0.02, "In#11": 0.02}, "isotopes_in_r²SCAN": [{"change": "³⁰Si in place of ²⁸Si at Si#1", "wavenumber_cm⁻¹": 269, "shift_cm⁻¹": -0.6}], "by_method_cm⁻¹": {"r²SCAN": 270, "HSE06": 262, "PBEsol": 260, "RPBE": 270}, "methods'_range_as_%_of_their_mean": 3.9}], "light_atoms_in_r²SCAN": [{"atom": "Si#1", "neighbours_Å": {"O#3": 1.862, "O#4": 1.862, "O#2": 1.862, "O#5": 1.863, "O#6": 1.863, "O#7": 1.863}, "principal_axes": [{"axis": "0.80 0.31 -0.51", "force_constant_eV/Å²": 18.9, "own_wavenumber_cm⁻¹": 428, "quartiles_cm⁻¹": [350, 430, 490]}, {"axis": "-0.11 -0.76 -0.64", "force_constant_eV/Å²": 18.7, "own_wavenumber_cm⁻¹": 427, "quartiles_cm⁻¹": [350, 430, 490]}, {"axis": "0.58 -0.57 0.58", "force_constant_eV/Å²": 15.9, "own_wavenumber_cm⁻¹": 393, "quartiles_cm⁻¹": [240, 350, 530]}]}], "bonds_by_method_Å": {"mean from Si#1 to O#3, O#4, O#2, O#5, O#6 and O#7": {"r²SCAN": 1.862, "HSE06": 1.865, "PBEsol": 1.867, "RPBE": 1.865}}, "host_crystal": {"primitive_cell_Å": ["5.0785 5.0785 5.0785", "5.0785 -5.0785 -5.0785", "-5.0785 5.0785 -5.0785"], "supercell_matrices": {"80 sites": [[1, 0, 1], [0, 1, 1], [-1, -1, 0]]}}, "run_times": ["r²SCAN relaxation, force constants and local modes, in VASP, in the small cell (80 atoms): 7,649 s on 16 vCPUs (AMD EPYC).", "HSE06 relaxation and displacements, in VASP, in the small cell (80 atoms): 4,274 s on 32 vCPUs (AMD EPYC).", "PBEsol relaxation and displacements, in VASP, in the small cell (80 atoms): 616 s on 16 vCPUs (AMD EPYC).", "RPBE relaxation and displacements, in VASP, in the small cell (80 atoms): 791 s on 16 vCPUs (Intel Xeon).", "r²SCAN single point at another spin, in VASP, in the small cell (80 atoms): 333 s on 16 vCPUs (AMD EPYC)."]}